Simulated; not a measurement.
{"formula": "Sr3V2O3S4", "space_group": "P6_3", "property": "surface energy and band edges", "of": {"face": "(1 3 -4 0)", "termination": "Sr (out of SrS), with 2 O (out of V2O6) at 0.46 Å, S (out of SrS) at 1.00 Å, VS2 (out of SrVS2) at 1.23 Å, Sr (out of SrVS2) at 2.06 Å, Sr (out of SrS) at 2.32 Å, Sr at 2.52 Å, S at 2.63 Å, V2O4 (out of V2O6) at 2.79 Å, S at 2.97 Å, Sr at 3.08 Å, S (out of SrS) at 3.33 Å and SrVS2 at 3.55 Å beneath it as cut"}, "method": {"name": "r²SCAN on a slab", "program": "dft"}, "notes": ["The cut isn't flat, but goes round some atoms.", "The cut breaks 8.8 Sr–O (2.52 to 3.14 Å) and 6.8 Sr–S (2.94 to 3.39 Å) bonds per nm², for the two new faces together.", "The slab is bare and stoichiometric. A learned potential (PET-OMat) chose its cut and starting positions, from which r²SCAN relaxed it, with its middle held.", "The remaining notes are on the crystal's structure and ground state.", "r²SCAN can choose the wrong magnetic order, or give one to a crystal that really has none."], "caution": "Some of these results are doubtful; see the notes after them.", "values": {"surface_energy_J_per_m2": null, "ionisation_energy_eV": null, "electron_affinity_eV": null}, "structure": {"cell": {"a": 9.676, "c": 5.894}, "sites": [["Sr", "6c", 0.0643, 0.378, 0], ["V", "2a", 0, 0, 0.2733], ["V", "2b", "1/3", "2/3", 0.6319], ["O", "6c", 0.1491, 0.6109, 0.7332], ["S", "2b", "1/3", "2/3", 0.256], ["S", "6c", 0.0357, 0.2198, 0.5238]], "relaxed_in": "r²SCAN", "starting_structure": "a guess, made by putting other elements into another crystal's structure, and relaxing or resizing it with learned potentials", "slab": {"atoms": 192, "thickness_A": 18.6, "surface_cell": {"a": 5.89, "b": 34.87, "gamma": 90.0}}}, "ground_state": {"method": "r²SCAN", "program": "dft", "energy_above_hull_meV_per_atom": 0, "magnetic_order": "ferromagnetic", "kind_of_order_is_decided_in_this_method": false}, "notes_on_the_results": {"notes": ["More than 3.5 Å below the face, neighbouring atoms move 0.6 Å against each other as the slab relaxes, so it may no longer be a piece of this crystal. So its figures are unreliable, and none is given as a value.", "The remaining notes are on the crystal's structure and ground state.", "The magnetic order is undecided, since the lowest states are too close to rank with confidence.", "A distortion to a lower symmetry shifts atoms by up to 0.01 Å, which is averaged out in the structure that is given.", "Without a U, the gap in r²SCAN of a compound with moments on an open d shell can be several times too narrow."], "on_the_method": {"known_error": "None applies, since it gives no value."}}, "run_times": {"this_property": ["The learned potential PET-OMat, first guess at the structure, which DFT may not use (24 atoms): 11 s on 4 vCPUs (AMD EPYC).", "The learned potential PET-OMat, screening and relaxations of candidate slabs, 4 runs: from 11 s (at most 96 atoms) to 6.6 min (at most 96 atoms, 11 faces) on 16 vCPUs (AMD EPYC), summing to 12 min.", "r²SCAN single point, 6 runs (spin-polarised): from 63 s (24 atoms, 110 k-points) to 23 min (144 atoms, 10 k-points, cell with vacuum) on 16 vCPUs (AMD EPYC), summing to 48 min.", "r²SCAN single point, 6 runs (spin-polarised, cell with vacuum): from 8.4 min (120 atoms, 20 k-points) to 50 min (144 atoms, 30 k-points) on 32 vCPUs, summing to 2.8 h.", "r²SCAN relaxation in a fixed cell, 3 runs (4 k-points, spin-polarised, cell with vacuum): from 5.7 min (96 atoms, 11 steps) to 13 min (120 atoms, 11 steps) on 16 vCPUs (AMD EPYC), summing to 30 min.", "r²SCAN relaxation in a fixed cell, 6 runs (14 k-points, spin-polarised, cell with vacuum): from 7.2 min (96 atoms, 6 steps) to 37 min (144 atoms, 12 steps) on 32 vCPUs (AMD EPYC), summing to 1.7 h.", "HSE06 single point with band energies (24 atoms, 20 k-points, bands at 4 k-points, spin-polarised): 3.2 min on 16 vCPUs (AMD EPYC).", "r²SCAN single point with band energies, 2 runs (24 atoms, bands at 1 k-point, spin-polarised): 19 s (20 k-points) and 28 s (45 k-points) on 16 vCPUs (AMD EPYC).", "HSE06 single point (96 atoms, 4 k-points, spin-polarised, cell with vacuum): 36 min on 32 vCPUs (Intel Xeon).", "Together these used 187 vCPU-hours.", "These runs were for 3 cuts of its faces together."]}}